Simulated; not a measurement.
{"series": "Wet etching by HF with HCl, with 3 further water molecules: Si(GeH₃)–GeH₃, with H or OH on the centre", "what_changes": "the number of OH groups on the centre", "about": "These values are gathered from the members' own records, and the series may have further members that aren't given here. A pair of members is compared in the methods that have both. The methods disagree on it if two put it in opposite orders, each by more than any stated margin, and it's otherwise too close to tell if one is within that margin. Signs are counted likewise. A percentage is null where the mean size is within the margin. Agreement between methods doesn't show that they're right.", "quantities": [{"quantity": "the free-energy barrier at 25 °C, in kJ/mol, as the largest rise from the separate reactants, their complex or an intermediate", "methods_and_checks": ["Each cluster is a free molecule, whose name gives the bond that breaks after a dash, or as atoms 1 and 2 of its SMILES, and one step's rate isn't a film's etch rate. The functionals' values are def2-TZVPD single points by PySCF 2.15.1, in SMD water unless another continuum is named, on B3LYP-D4's structures, which a learned potential proposed, and with B3LYP-D4's vibrations. Any CCSD(T) is Psi4 1.11's DLPNO, with MP2's correction to the basis limit and ωB97M-V's solvation. The separate reactants are the cluster alone, and the etchant with its waters, each at 1 mol/L but for water, which is pure. Every method's barrier is along the path whose top is the lowest found by ωB97M-V, though it may start from a minimum beside that path, and every method's highest free energy is on that same path, which needn't be the lowest by the other methods. These calculations missed their check against measurements. ωB97M-V's barriers are 13 kJ/mol (17%) off on average for molecules in water, and order 49 of 53 clearly different pairs rightly, but its differences are about as far off as the measured ones are large. Against films' etch rates it's 27 kJ/mol (30%) off for Si, Ge and their compounds, and 44 (54%) too low for metals' oxides. It orders only 24 of 35 clear pairs of films rightly, and wrongly makes nitride faster than silica in dilute HF, and Ge slower than Si in H₂O₂.", "The etchant's parts start together, and the cost of bringing them together from a dilute bath is left out."], "members": [{"member": "SiH₂(GeH₃)–GeH₃", "note": "Direct. Its zero leaves out the coming together of Cl⁻, H₃O⁺ and HF from a dilute bath, whose free energy is +45 kJ/mol by ωB97M-V at 1 mol/L, from three waters round each.", "ωB97M-V": 116.1, "PBE0-D3(BJ)": 119.9, "r²SCAN-D4": 116.6, "LC-ωPBE-D3(BJ)": 130.1, "ωB97M-V in C-PCM": 137.7}, {"member": "Si(GeH₃)(OH)₂–GeH₃", "note": "Associative. Its zero leaves out the coming together of Cl⁻, H₃O⁺ and HF from a dilute bath, whose free energy is +45 kJ/mol by ωB97M-V at 1 mol/L, from three waters round each.", "ωB97M-V": 69.7, "PBE0-D3(BJ)": 78.0, "r²SCAN-D4": 72.0, "LC-ωPBE-D3(BJ)": 97.1, "ωB97M-V in C-PCM": 85.7}], "agreement": {"margin": 4.0, "all methods": {"on_each_member's_sign": {"agree": 2, "disagree": 0}, "on_each_pair's_order": {"agree": 1, "disagree": 0}}, "PBE0-D3(BJ) against ωB97M-V": {"on_each_member's_sign": {"agree": 2, "disagree": 0}, "on_each_pair's_order": {"agree": 1, "disagree": 0}, "mean_difference": 6.05, "mean_absolute_difference_as_percent_of_the_mean_size": 6.5, "mean_absolute_difference_in_changes_between_members_as_percent_of_their_mean_size": 9.7}, "r²SCAN-D4 against ωB97M-V": {"on_each_member's_sign": {"agree": 2, "disagree": 0}, "on_each_pair's_order": {"agree": 1, "disagree": 0}, "mean_difference": 1.4, "mean_absolute_difference_as_percent_of_the_mean_size": 1.5, "mean_absolute_difference_in_changes_between_members_as_percent_of_their_mean_size": 3.9}, "LC-ωPBE-D3(BJ) against ωB97M-V": {"on_each_member's_sign": {"agree": 2, "disagree": 0}, "on_each_pair's_order": {"agree": 1, "disagree": 0}, "mean_difference": 20.7, "mean_absolute_difference_as_percent_of_the_mean_size": 22.3, "mean_absolute_difference_in_changes_between_members_as_percent_of_their_mean_size": 28.9}, "ωB97M-V in C-PCM against ωB97M-V": {"on_each_member's_sign": {"agree": 2, "disagree": 0}, "on_each_pair's_order": {"agree": 1, "disagree": 0}, "mean_difference": 18.8, "mean_absolute_difference_as_percent_of_the_mean_size": 20.2, "mean_absolute_difference_in_changes_between_members_as_percent_of_their_mean_size": 12.1}}}, {"quantity": "the path's highest free energy above the separate reactants at 25 °C, in kJ/mol", "methods_and_checks": ["Each cluster is a free molecule, whose name gives the bond that breaks after a dash, or as atoms 1 and 2 of its SMILES, and one step's rate isn't a film's etch rate. The functionals' values are def2-TZVPD single points by PySCF 2.15.1, in SMD water unless another continuum is named, on B3LYP-D4's structures, which a learned potential proposed, and with B3LYP-D4's vibrations. Any CCSD(T) is Psi4 1.11's DLPNO, with MP2's correction to the basis limit and ωB97M-V's solvation. The separate reactants are the cluster alone, and the etchant with its waters, each at 1 mol/L but for water, which is pure. Every method's barrier is along the path whose top is the lowest found by ωB97M-V, though it may start from a minimum beside that path, and every method's highest free energy is on that same path, which needn't be the lowest by the other methods. These calculations missed their check against measurements. ωB97M-V's barriers are 13 kJ/mol (17%) off on average for molecules in water, and order 49 of 53 clearly different pairs rightly, but its differences are about as far off as the measured ones are large. Against films' etch rates it's 27 kJ/mol (30%) off for Si, Ge and their compounds, and 44 (54%) too low for metals' oxides. It orders only 24 of 35 clear pairs of films rightly, and wrongly makes nitride faster than silica in dilute HF, and Ge slower than Si in H₂O₂.", "The etchant's parts start together, and the cost of bringing them together from a dilute bath is left out."], "members": [{"member": "SiH₂(GeH₃)–GeH₃", "ωB97M-V": 116.1, "PBE0-D3(BJ)": 119.9, "r²SCAN-D4": 116.6, "LC-ωPBE-D3(BJ)": 130.1, "ωB97M-V in C-PCM": 137.7}, {"member": "Si(GeH₃)(OH)₂–GeH₃", "ωB97M-V": 69.7, "PBE0-D3(BJ)": 78.0, "r²SCAN-D4": 72.0, "LC-ωPBE-D3(BJ)": 97.1, "ωB97M-V in C-PCM": 85.7}], "agreement": {"margin": 4.0, "all methods": {"on_each_member's_sign": {"agree": 2, "disagree": 0}, "on_each_pair's_order": {"agree": 1, "disagree": 0}}, "PBE0-D3(BJ) against ωB97M-V": {"on_each_member's_sign": {"agree": 2, "disagree": 0}, "on_each_pair's_order": {"agree": 1, "disagree": 0}, "mean_difference": 6.05, "mean_absolute_difference_as_percent_of_the_mean_size": 6.5, "mean_absolute_difference_in_changes_between_members_as_percent_of_their_mean_size": 9.7}, "r²SCAN-D4 against ωB97M-V": {"on_each_member's_sign": {"agree": 2, "disagree": 0}, "on_each_pair's_order": {"agree": 1, "disagree": 0}, "mean_difference": 1.4, "mean_absolute_difference_as_percent_of_the_mean_size": 1.5, "mean_absolute_difference_in_changes_between_members_as_percent_of_their_mean_size": 3.9}, "LC-ωPBE-D3(BJ) against ωB97M-V": {"on_each_member's_sign": {"agree": 2, "disagree": 0}, "on_each_pair's_order": {"agree": 1, "disagree": 0}, "mean_difference": 20.7, "mean_absolute_difference_as_percent_of_the_mean_size": 22.3, "mean_absolute_difference_in_changes_between_members_as_percent_of_their_mean_size": 28.9}, "ωB97M-V in C-PCM against ωB97M-V": {"on_each_member's_sign": {"agree": 2, "disagree": 0}, "on_each_pair's_order": {"agree": 1, "disagree": 0}, "mean_difference": 18.8, "mean_absolute_difference_as_percent_of_the_mean_size": 20.2, "mean_absolute_difference_in_changes_between_members_as_percent_of_their_mean_size": 12.1}}}]}